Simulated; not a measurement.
{"property": "binding of a point defect to a dislocation", "host": "Rh", "host_structure": "fcc", "dislocation": "1/2⟨110⟩ 60° dislocation", "burgers_vector": "1/2⟨110⟩, 2.67 Å long", "line": "⟨110⟩", "glide_plane": "{111}", "defect": "Sn in place of Rh", "series": ["Substitutes for Rh, and its vacancy, at the 1/2⟨110⟩ 60° dislocation in Rh, by defect", "Sn in place of Rh at the dislocations of Rh, by dislocation", "Substitutional Sn at the 1/2⟨110⟩ 60° dislocation in fcc elements, by host"], "definition": "The defect's energy in the perfect crystal less that at its best place found at the core, each over the same cell without it, so that a positive value means attraction. The defect is defined by the atoms added and removed, and may take any shape.", "cell": "A periodic cell of 630 atoms, 8.0 Å long along the line, has two straight dislocations of opposite sign. Each lies 24 Å from the nearest other, and the cell was strained to cancel its mean normal stresses across the line, which leaves shear stresses of up to 1.8 GPa. Like dislocations repeat every 41 Å on a glide plane, which makes a split or spread core narrower than a lone one. One dislocation takes the defect.", "method": "Plane-wave PAW DFT in our DFT code, at 0 K, with no vibrations or spin–orbit coupling. Every run has a cutoff of 330 eV (the middle of its fade, and below the program's default for many elements), with our DFT code's larger frozen core for Rh, and Gaussian smearing of 0.25 eV. PBEsol relaxed the structures, at its own lattice. The values in r²SCAN and RPBE are single points on those, scaled to each one's own volume. Each supercell's energy follows our DFT code's search for lower electronic states, magnetic ones included. The reference is a perfect supercell of 243 atoms with the same length along the line. Forces are under 0.02 eV/Å, with the atoms over 11 Å across the line from the defect held, on a 1×1×2 k-mesh that is shifted by a quarter step. Half-shifted meshes of 2×3×8 and 3×3×8 in the two cells, run from the same moments with no new search, change PBEsol's binding by +0.04 eV, which is added to each method's value. They also decide between places within 0.08 eV.", "search": "At the core the learned potential PET-MAD made 42 relaxations, from unlike sites and from random leaps. DFT relaxed 5 structures: the lowest of those and some sites picked for their strain or bonding. The perfect crystal was searched likewise, with 1 in DFT.", "known_errors": "This kind of calculation narrowly missed its check against measurements. r²SCAN gave 9 of 13 bindings within a factor of 1.5 (median error 18%), while H in Al, N in Fe, O in Ta and Ag in Al were 36 to 70% too weak. Differences between like cases had 13 of 16 signs right, but a median error of 53%, where 50% was allowed. That covers only the hosts Al, Fe, Ni, Cu, Ag, Ta and W. In a test with embedded-atom potentials, this cell bound a vacancy 15% more strongly in Al and 26% more strongly in Cu than a cell over twice as wide. In 5 DFT repeats, a line at least half as long again changed the binding by 0.015 eV (3%) on average. In 11 random cases, a search twice as wide and from another seed changed none by over 0.03 eV (3%). On nine bindings in Al, Cu, Mo and W, eight of them in smaller cells, r²SCAN in VASP differed by 0.012 eV (2%) on average, and by at most 0.035 eV (9%). On 27 in Al, Nb and Ta it differed by 0.029 eV (4%) on average, and most for Fe, whose moments differed too: by 0.12 eV (14%) in Ta, and by 0.23 eV in Nb, where our DFT code found no binding. In 58 tests of r²SCAN, PBEsol and RPBE on small cells, these settings gave forces within 0.5% of those at 600 eV with the default cores.", "binding_energy_eV": {"PBEsol": 0.66, "r²SCAN": 0.61, "RPBE": 0.57}, "agreement": "All find attraction. They span 0.09 eV, or 15% of their mean size.", "by_place": {"about": "PBEsol's binding at each unlike place that it relaxed, on the relaxations' mesh, plus the finer meshes' change of the best place's binding. So the other rows can be 0.1 eV off.", "columns": ["x from the core's middle (Å)", "y", "the clean site's volume (% over the crystal's)", "nearest atoms", "binding (eV)"], "rows": [[-2.7, 1.3, 7.3, "13 Rh at 2.63–3.24 Å", 0.66], [4.7, 1.4, 5.1, "12 Rh at 2.64–3.06 Å", 0.55], [6.0, -0.8, -0.8, "11 Rh at 2.56–2.77 Å", 0.08], [3.1, -11.9, -0.2, "12 Rh at 2.70–2.74 Å", 0.0, "between the dislocations"], [-4.4, -3.1, -3.2, "12 Rh at 2.63–2.79 Å", -0.25]]}, "structures_in_PBEsol": {"about": "Of the main states. Atoms are given in Å from the guest, with z along the line, and at the core y normal to {111}. The crystal's nearest neighbours are 2.67 Å apart. A Löwdin charge depends on its basis, and suits only a comparison of the two places.", "clean_core": {"atoms_unlike_the_crystal's_by_common_neighbour_analysis_in_2.67_ang_of_line": {"hcp": 7, "other": 3}}, "at_the_core": {"ang_from_the_core's_middle": 3.0, "side": "away from the extra half-plane (stretched)", "clean_site's_Voronoi_volume_percent_over_the_crystal's": 7.3, "nearest_atoms": "13 Rh at 2.63–3.24 Å", "ang_off_its_site": 0.04, "host_atoms_that_moved_over_0.3_bonds": 0, "Lowdin_charge_e": -0.21, "moment_added_to_the_cell_muB": 0.0, "atoms": ["Sn 0.00 0.00 0.00", "Rh -0.17 -2.31 1.26", "Rh -0.89 2.17 -1.25", "Rh 0.04 -0.03 -2.68", "Rh 0.03 -0.02 2.69", "Rh 1.65 2.16 0.15", "Rh -0.18 -2.32 -1.45", "Rh -0.89 2.17 1.47", "Rh 2.58 -0.01 -1.33", "Rh 2.59 -0.01 1.38", "Rh -2.63 0.04 1.35", "Rh -2.64 0.03 -1.35", "Rh 2.03 -2.24 -0.12", "Rh -2.36 -2.22 -0.07", "Rh 1.59 2.12 -2.53", "Rh 1.60 2.12 2.81", "Rh 2.02 -2.24 2.56", "Rh -3.28 2.24 0.08"]}, "in_the_perfect_crystal": {"nearest_atoms": "12 Rh at 2.70–2.73 Å", "ang_off_its_site": 0.0, "host_atoms_that_moved_over_0.3_bonds": 0, "Lowdin_charge_e": -0.21, "moment_added_to_the_cell_muB": 0.0, "atoms": ["Sn 0.00 0.00 0.00", "Rh 0.00 0.00 -2.70", "Rh 0.00 0.00 2.70", "Rh 0.79 -2.23 1.36", "Rh -0.79 2.23 -1.36", "Rh 0.79 -2.23 -1.36", "Rh -0.79 2.23 1.36", "Rh -1.57 -2.22 0.00", "Rh 1.57 2.22 0.00", "Rh -2.36 0.00 1.36", "Rh 2.36 0.00 -1.36", "Rh -2.36 0.00 -1.36", "Rh 2.36 0.00 1.36", "Rh 1.54 2.18 2.67", "Rh -1.54 -2.18 -2.67", "Rh -1.54 -2.18 2.67", "Rh 1.54 2.18 -2.67", "Rh -3.09 2.18 0.00", "Rh 3.09 -2.18 0.00"]}}, "run_times": ["PBEsol relaxation of the host alone in the dipole's cell, with a search for lower electronic states, in our DFT code (630 atoms): 153 s on one H200.", "a search of a defect's sites and shapes, with the learned potential PET-MAD, 2 runs (243 to 630 atoms): 110 to 118 s each on 16 vCPUs (AMD EPYC, Intel Xeon).", "PBEsol relaxation of the defect in the dipole's cell, with a search for lower electronic states, in our DFT code, 5 runs (630 atoms): 134 to 143 s each on one H200.", "PBEsol single point of the host alone in the dipole's cell, on a finer mesh, in our DFT code (630 atoms): 138 s on one H200.", "PBEsol single point of the defect in the dipole's cell, on a finer mesh, in our DFT code (630 atoms): 138 s on one H200.", "r²SCAN single point of the defect in the dipole's cell, with a search for lower electronic states, in our DFT code (630 atoms): 238 s on one H200.", "r²SCAN single point of the host alone in the dipole's cell, with a search for lower electronic states, in our DFT code (630 atoms): 235 s on one H200.", "RPBE single point of the defect in the dipole's cell, with a search for lower electronic states, in our DFT code (630 atoms): 143 s on one H200.", "RPBE single point of the host alone in the dipole's cell, with a search for lower electronic states, in our DFT code (630 atoms): 135 s on one H200.", "PBEsol relaxation of the host alone in the perfect supercell, with a search for lower electronic states, in our DFT code (243 atoms): 627 s on 16 vCPUs (AMD EPYC).", "PBEsol relaxation of the defect in the perfect supercell, with a search for lower electronic states, in our DFT code (243 atoms): 767 s on 16 vCPUs (AMD EPYC).", "PBEsol single point of the host alone in the perfect supercell, on a finer mesh, in our DFT code (243 atoms): 26 s on one H100.", "PBEsol single point of the defect in the perfect supercell, on a finer mesh, in our DFT code (243 atoms): 24 s on one H200.", "r²SCAN single point of the defect in the perfect supercell, with a search for lower electronic states, in our DFT code (243 atoms): 865 s on 16 vCPUs (AMD EPYC).", "r²SCAN single point of the host alone in the perfect supercell, with a search for lower electronic states, in our DFT code (243 atoms): 1,103 s on 16 vCPUs (AMD EPYC).", "RPBE single point of the defect in the perfect supercell, with a search for lower electronic states, in our DFT code (243 atoms): 503 s on 16 vCPUs (AMD EPYC).", "RPBE single point of the host alone in the perfect supercell, with a search for lower electronic states, in our DFT code (243 atoms): 514 s on 16 vCPUs (AMD EPYC)."]}